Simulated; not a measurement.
{"formula": "V7Ru5", "space_group": "Cmmm", "property": "orbital make-up of the electronic states", "method": {"name": "r²SCAN, with Löwdin's projections of the states", "program": "our DFT code", "known_error": "In our tests on 61 crystals, our DFT code and VASP agreed within 0.05 eV on a centre and 1 point on a share nine times in ten, but another choice of orbitals often changes a share by 10 to 60% of itself, and typically moves a centre by 0.1 eV, or by 0.3 for an early metal's d and 0.7 for a metal's p."}, "notes": ["Our DFT code projects the states on free atoms' orbitals, made orthogonal by Löwdin's method, and our own script averages over energy, so counts and shares are approximate.", "A shell's centre is the mean energy of the middle 80% of its filled states, over all its element's atoms, and its marks are the means around their 10% and 90% points. Its count includes its share of the bonds, so a formally empty shell has one too.", "Energies are from the Fermi level, and states are counted down to −12 eV, or −17 for V 3d. A shell may have gaps between its marks, so its centre is a mean and needn't be a level. Weight in a distant band can pull a mark far out, and the centre too.", "Densities of states are of both spins, and are converged to about 5%, except beside narrow peaks and in dips. Those at the Fermi level are averaged over about 0.1 eV, so beside a steep edge they take in its tail.", "The rest of the states lies in shells that aren't named, such as most elements' outer s, or in no orbital, as between the atoms. Most metals' empty p shells aren't projected on, so their neighbours' counts and shares take in part of that weight."], "caution": "The crystal's structure or ground state is in some doubt; see the notes after the results.", "values": {"filled_shells": {"V 3d": {"electrons_per_atom": 3.8, "centre_eV": -2.49, "lower_mark_eV": -4.8, "upper_mark_eV": -0.6}, "Ru 4d": {"electrons_per_atom": 7.3, "centre_eV": -3.59, "lower_mark_eV": -5.2, "upper_mark_eV": -1.8}}, "states_at_the_fermi_level_per_eV_per_atom": 0.88, "mean_states_per_eV_per_atom_in_ranges_from_the_fermi_level": {"−1.5 to 0 eV": 0.7, "−0.3 to 0 eV": 0.69, "0 to 0.3 eV": 1.05, "0 to 1.5 eV": 1.69}, "shares_at_the_fermi_level_percent": {"V 3d": 74, "Ru 4d": 20, "the rest": 6}, "states_at_the_fermi_level_per_eV_per_atom_of_its_element": {"V 3d": 1.12, "Ru 4d": 0.43}}, "structure": {"cell": {"a": 4.217, "b": 12.672, "c": 5.969}, "sites": [["V", "2a", 0, 0, 0], ["V", "4l", 0, 0.5, 0.2454], ["V", "8n", 0, 0.1631, 0.2463], ["Ru", "2d", 0, 0, 0.5], ["Ru", "4i", 0, 0.3321, 0], ["Ru", "4j", 0, 0.3321, 0.5]], "relaxed_in": "r²SCAN", "starting_structure": "a guess, made by putting other elements into another crystal's structure, and relaxing or resizing it with learned potentials"}, "ground_state": {"method": "r²SCAN", "program": "our DFT code", "energy_above_hull_meV_per_atom": 5, "magnetic_order": "ferrimagnetic"}, "notes_on_the_results": {"notes": ["Within 1.5 eV of the Fermi level the density of states, per eV and atom and averaged over about 0.1 eV, is highest (2.29) at +0.80 eV. Within 1.5 eV of the Fermi level it is lowest (0.38) at −0.45 eV.", "The remaining notes are on the crystal's structure and ground state.", "DFT often gives a metal weak moments that the real one lacks, so this one's may not be real."]}, "run_times": {"this_property": ["Our DFT code, r²SCAN single point with density of states (12 atoms, 486 k-points, 2,816-point k-mesh for the density of states, spin-polarised): 2.0 min on 16 vCPUs (AMD EPYC)."]}}